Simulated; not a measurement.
{"series": "Reactions with N2H4 in the gas: protolysis, by its H–NH2NH, at a precursor's Me-amd", "what_changes": "the precursor, which may be a fragment of one or the product of its earlier exchanges, and may never have been made", "about": "These values are gathered from the members' own records, and the series may have further members that aren't given here. A pair of members is compared in the methods that have both. The methods disagree on it if two put it in opposite orders, each by more than any stated margin, and it's otherwise too close to tell if one is within that margin. Signs are counted likewise. A percentage is null where the mean size is within the margin. Agreement between methods doesn't show that they're right.", "quantities": [{"quantity": "the reaction's enthalpy at 298 K, in kJ/mol", "methods_and_checks": ["Single points in def2-TZVPD in PySCF, on ωB97X-D3(BJ) structures (or in a few cases ωB97X-V's) that the learned potential OrbMol-v2 proposed, with harmonic thermal terms. Each is one reaction of free molecules in the gas, which was listed by rule, and the pair may react faster in another way. Against measurements on small molecules, ωB97M-V missed three of our five marks. Its reaction enthalpies are off by 7 kJ/mol on average (8%) in 27 cases with no transition metal, which passed, and by 20 (24%) in 14 with one, which missed. Its 16 rates of abstraction are off threefold on average, which passed. Its 12 other rates are off twentyfold, and their changes between like cases by 106%, which missed. The worst are its only two of transition metals: Ti(NMe2)4 with NH3 is ten million times too slow, for no known reason, and Fe(CO)4 with H2, which changes spin, 20,000 times too fast. Its 20 activation energies are off by 7 kJ/mol (42%), which missed. In that order CCSD(T), which lacks that Ti case, is off by 6%, 16%, elevenfold, eightfold and 21%. Four more cases have no calculated rate. Nearly all the rates are of silanes and germanes, and none is of Mo, W, Ru, Rh or Ir, nor of an exchange between centres, a silylation, an addition to an oxo or a transfer of O."], "members": [{"member": "Co(Me-amd)2 + N2H4 → Co(Me-amd)(NH2NH) + HMe-amd (Me-amd is N,N'-dimethylacetamidinate, C4H9N2) (Co(Me-amd)2 as a quartet) (Co(Me-amd)(NH2NH) as a quartet)", "note": "Its own record has doubts.", "ωB97M-V": 76.1, "PW6B95-D3(BJ)": 75.5, "PBE0-D3(BJ)": 76.6, "r²SCAN-D4": 66.3}, {"member": "Cu(Me-amd) + N2H4 → Cu(NH2NH) + HMe-amd (Me-amd is N,N'-dimethylacetamidinate, C4H9N2)", "note": "Its own record has doubts.", "ωB97M-V": 70.1, "PW6B95-D3(BJ)": 65.0, "PBE0-D3(BJ)": 61.5, "r²SCAN-D4": 47.8}, {"member": "Ir(Me-amd)(CO)2 + N2H4 → Ir(NH2NH)(CO)2 + HMe-amd (Me-amd is N,N'-dimethylacetamidinate, C4H9N2)", "note": "Its own record has doubts.", "ωB97M-V": 56.9, "PW6B95-D3(BJ)": 55.4, "PBE0-D3(BJ)": 57.4, "r²SCAN-D4": 49.9}, {"member": "Ni(Me-amd)2 + N2H4 → Ni(Me-amd)(NH2NH) + HMe-amd (Me-amd is N,N'-dimethylacetamidinate, C4H9N2)", "note": "Its own record has doubts.", "ωB97M-V": 37.9, "PW6B95-D3(BJ)": 36.7, "PBE0-D3(BJ)": 37.1, "r²SCAN-D4": 26.9}, {"member": "Rh(Me-amd)(CO)2 + N2H4 → Rh(NH2NH)(CO)2 + HMe-amd (Me-amd is N,N'-dimethylacetamidinate, C4H9N2)", "note": "Its own record has doubts.", "ωB97M-V": 39.2, "PW6B95-D3(BJ)": 35.0, "PBE0-D3(BJ)": 36.3, "r²SCAN-D4": 31.3}, {"member": "Ru(Me-amd)2(CO)2 + N2H4 → Ru(Me-amd)(NH2NH)(CO)2 + HMe-amd (Me-amd is N,N'-dimethylacetamidinate, C4H9N2)", "note": "Its own record has doubts.", "ωB97M-V": 57.3, "PW6B95-D3(BJ)": 53.0, "PBE0-D3(BJ)": 52.6, "r²SCAN-D4": 42.9}, {"member": "Sc(Me-amd)3 + N2H4 → Sc(Me-amd)2(NH2NH) + HMe-amd (Me-amd is N,N'-dimethylacetamidinate, C4H9N2)", "note": "Its own record has doubts.", "ωB97M-V": 55.1, "PW6B95-D3(BJ)": 51.9, "PBE0-D3(BJ)": 52.9, "r²SCAN-D4": 50.7}, {"member": "Sc(Me-amd)Cp2 + N2H4 → Sc(NH2NH)Cp2 + HMe-amd (Me-amd is N,N'-dimethylacetamidinate, C4H9N2) (Cp is cyclopentadienyl, C5H5)", "note": "Its own record has doubts.", "ωB97M-V": 66.7, "PW6B95-D3(BJ)": 64.6, "PBE0-D3(BJ)": 66.6, "r²SCAN-D4": 60.2}], "agreement": {"margin": 4.0, "all methods": {"on_each_member's_sign": {"agree": 8, "disagree": 0}, "on_each_pair's_order": {"agree": 21, "disagree": 0, "too_close_to_tell": 7}}, "PW6B95-D3(BJ) against ωB97M-V": {"on_each_member's_sign": {"agree": 8, "disagree": 0}, "on_each_pair's_order": {"agree": 23, "disagree": 0, "too_close_to_tell": 5}, "mean_difference": -2.77, "mean_absolute_difference_as_percent_of_the_mean_size": 4.8, "mean_absolute_difference_in_changes_between_members_as_percent_of_their_mean_size": 12.3}, "PBE0-D3(BJ) against ωB97M-V": {"on_each_member's_sign": {"agree": 8, "disagree": 0}, "on_each_pair's_order": {"agree": 23, "disagree": 0, "too_close_to_tell": 5}, "mean_difference": -2.29, "mean_absolute_difference_as_percent_of_the_mean_size": 4.4, "mean_absolute_difference_in_changes_between_members_as_percent_of_their_mean_size": 21.8}, "r²SCAN-D4 against ωB97M-V": {"on_each_member's_sign": {"agree": 8, "disagree": 0}, "on_each_pair's_order": {"agree": 21, "disagree": 0, "too_close_to_tell": 7}, "mean_difference": -10.4, "mean_absolute_difference_as_percent_of_the_mean_size": 18.1, "mean_absolute_difference_in_changes_between_members_as_percent_of_their_mean_size": 39.1}}}, {"quantity": "the enthalpy of the fastest path's highest saddle over the free reactants at 298 K, in kJ/mol", "methods_and_checks": ["Single points in def2-TZVPD in PySCF, on ωB97X-D3(BJ) structures (or in a few cases ωB97X-V's) that the learned potential OrbMol-v2 proposed, with harmonic thermal terms. Each is one reaction of free molecules in the gas, which was listed by rule, and the pair may react faster in another way. Against measurements on small molecules, ωB97M-V missed three of our five marks. Its reaction enthalpies are off by 7 kJ/mol on average (8%) in 27 cases with no transition metal, which passed, and by 20 (24%) in 14 with one, which missed. Its 16 rates of abstraction are off threefold on average, which passed. Its 12 other rates are off twentyfold, and their changes between like cases by 106%, which missed. The worst are its only two of transition metals: Ti(NMe2)4 with NH3 is ten million times too slow, for no known reason, and Fe(CO)4 with H2, which changes spin, 20,000 times too fast. Its 20 activation energies are off by 7 kJ/mol (42%), which missed. In that order CCSD(T), which lacks that Ti case, is off by 6%, 16%, elevenfold, eightfold and 21%. Four more cases have no calculated rate. Nearly all the rates are of silanes and germanes, and none is of Mo, W, Ru, Rh or Ir, nor of an exchange between centres, a silylation, an addition to an oxo or a transfer of O."], "members": [{"member": "Co(Me-amd)2 + N2H4 → Co(Me-amd)(NH2NH) + HMe-amd (Me-amd is N,N'-dimethylacetamidinate, C4H9N2) (Co(Me-amd)2 as a quartet) (Co(Me-amd)(NH2NH) as a quartet)", "note": "Its own record has doubts.", "ωB97M-V": -27.3, "PW6B95-D3(BJ)": -21.0, "PBE0-D3(BJ)": -40.8, "r²SCAN-D4": -47.9}, {"member": "Cu(Me-amd) + N2H4 → Cu(NH2NH) + HMe-amd (Me-amd is N,N'-dimethylacetamidinate, C4H9N2)", "note": "Its own record has doubts.", "ωB97M-V": -76.5, "PW6B95-D3(BJ)": -70.6, "PBE0-D3(BJ)": -90.2, "r²SCAN-D4": -107.2}, {"member": "Ir(Me-amd)(CO)2 + N2H4 → Ir(NH2NH)(CO)2 + HMe-amd (Me-amd is N,N'-dimethylacetamidinate, C4H9N2)", "note": "Its own record has doubts.", "ωB97M-V": -17.5, "PW6B95-D3(BJ)": -9.5, "PBE0-D3(BJ)": -26.8, "r²SCAN-D4": -34.8}, {"member": "Ni(Me-amd)2 + N2H4 → Ni(Me-amd)(NH2NH) + HMe-amd (Me-amd is N,N'-dimethylacetamidinate, C4H9N2)", "note": "Its own record has doubts.", "ωB97M-V": -31.0, "PW6B95-D3(BJ)": -23.2, "PBE0-D3(BJ)": -40.2, "r²SCAN-D4": -53.1}, {"member": "Rh(Me-amd)(CO)2 + N2H4 → Rh(NH2NH)(CO)2 + HMe-amd (Me-amd is N,N'-dimethylacetamidinate, C4H9N2)", "note": "Its own record has doubts.", "ωB97M-V": -20.7, "PW6B95-D3(BJ)": -14.1, "PBE0-D3(BJ)": -30.8, "r²SCAN-D4": -37.5}, {"member": "Ru(Me-amd)2(CO)2 + N2H4 → Ru(Me-amd)(NH2NH)(CO)2 + HMe-amd (Me-amd is N,N'-dimethylacetamidinate, C4H9N2)", "note": "Its own record has doubts.", "ωB97M-V": -21.3, "PW6B95-D3(BJ)": -14.7, "PBE0-D3(BJ)": -29.6, "r²SCAN-D4": -37.6}, {"member": "Sc(Me-amd)3 + N2H4 → Sc(Me-amd)2(NH2NH) + HMe-amd (Me-amd is N,N'-dimethylacetamidinate, C4H9N2)", "note": "Its own record has doubts.", "ωB97M-V": -27.5, "PW6B95-D3(BJ)": -25.8, "PBE0-D3(BJ)": -34.7, "r²SCAN-D4": -42.5}, {"member": "Sc(Me-amd)Cp2 + N2H4 → Sc(NH2NH)Cp2 + HMe-amd (Me-amd is N,N'-dimethylacetamidinate, C4H9N2) (Cp is cyclopentadienyl, C5H5)", "note": "Its own record has doubts.", "ωB97M-V": -10.9, "PW6B95-D3(BJ)": -8.4, "PBE0-D3(BJ)": -19.7, "r²SCAN-D4": -26.7}], "agreement": {"margin": 4.0, "all methods": {"on_each_member's_sign": {"agree": 8, "disagree": 0}, "on_each_pair's_order": {"agree": 20, "disagree": 1, "too_close_to_tell": 7}}, "PW6B95-D3(BJ) against ωB97M-V": {"on_each_member's_sign": {"agree": 8, "disagree": 0}, "on_each_pair's_order": {"agree": 21, "disagree": 0, "too_close_to_tell": 7}, "mean_difference": 5.68, "mean_absolute_difference_as_percent_of_the_mean_size": 19.5, "mean_absolute_difference_in_changes_between_members_as_percent_of_their_mean_size": 13.2}, "PBE0-D3(BJ) against ωB97M-V": {"on_each_member's_sign": {"agree": 8, "disagree": 0}, "on_each_pair's_order": {"agree": 21, "disagree": 0, "too_close_to_tell": 7}, "mean_difference": -10.0, "mean_absolute_difference_as_percent_of_the_mean_size": 34.4, "mean_absolute_difference_in_changes_between_members_as_percent_of_their_mean_size": 13.7}, "r²SCAN-D4 against ωB97M-V": {"on_each_member's_sign": {"agree": 8, "disagree": 0}, "on_each_pair's_order": {"agree": 22, "disagree": 0, "too_close_to_tell": 6}, "mean_difference": -19.3, "mean_absolute_difference_as_percent_of_the_mean_size": 66.4, "mean_absolute_difference_in_changes_between_members_as_percent_of_their_mean_size": 28.0}}}]}